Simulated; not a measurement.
{"formula": "TiPdZn", "space_group": "P6_3/mmc", "property": "magnetic ground state among collinear orders", "method": {"name": "r²SCAN", "program": "dft", "known_error": "On metals with no moment on V to Ni or in an f shell in our tests, it told rightly whether a magnet has a net moment or is an antiferromagnet in 4 of 7, gave moments to 7 of 18 that have no magnetic order, and made weak magnets' moments several times too large. Its competing phases and elements may have used one too. Put on one zero, their energies agreed within 0.13 meV per atom in nine of ten, but about one magnetic run in fifty ended in another state."}, "notes": ["The moments are spins alone, and a site's is that within a sphere whose radius is about 0.4 of its atom's shortest bond."], "caution": "Some of these results are doubtful; see the notes after them.", "structure": {"cell": {"a": 4.415, "c": 5.241}, "sites": [["Ti", "2a", 0, 0, 0], ["Pd", "2c", "1/3", "2/3", 0.25], ["Zn", "2d", "1/3", "2/3", 0.75]], "relaxed_in": "r²SCAN", "starting_structure": "a guess, made by putting other elements into another crystal's structure, and relaxing or resizing it with learned potentials"}, "values": {"magnetic_order": "antiferromagnetic", "kind_of_order_is_decided_in_this_method": true, "net_moment_μB_per_formula_unit": 0.0, "site_moments_μB": {"Ti": [0.39, -0.39]}, "list_of_orders": [{"order": "the ground state's order (spins opposed in half of the Ti–Ti pairs at 2.60 Å and 2/3 at 4.42 Å)", "energy_meV_per_magnetic_atom": -11.5}, {"order": "spins opposed in half of the Ti–Ti pairs at 2.60 Å and 1/3 at 4.42 Å", "energy_meV_per_magnetic_atom": -10.2}, {"order": "spins opposed in half of the Ti–Ti pairs at 2.60 Å and none at 4.42 Å", "energy_meV_per_magnetic_atom": -8.8}, {"order": "no moments", "energy_meV_per_magnetic_atom": 0}]}, "ground_state": {"method": "r²SCAN", "program": "dft", "energy_above_hull_meV_per_atom": 0}, "notes_on_the_results": {"notes": ["By their coarse meshes of k-points, the list's energies can be several meV off.", "Learned potentials relaxed some other structures of this formula and put them higher, and DFT didn't calculate them, so one may still be lower.", "Spins are opposed in half of the Ti–Ti pairs at 2.62 Å. The spins form (101) layers 1.5 Å apart, two up and two down. Only some starts reach its moments, and DFT often gives such a metal moments that the real one lacks, so this one's may not be real.", "This is the lowest state found from ten collinear starts. The list's distances and energies, per Ti, are from rougher runs with fewer k-points, on the structure relaxed from parallel spins. With the two compared states relaxed and with the full k-points, this state lies 16.6 meV per Ti below the state without moments.", "In its magnetic order, a distortion shifts atoms by up to 0.02 Å, which is averaged out in the structure that is given."]}}